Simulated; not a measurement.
{"formula": "Y2Ru3Pd", "space_group": "R-3m", "property": "plasma frequency and Fermi velocity", "method": {"name": "r²SCAN", "program": "The DFT code and BoltzTraP2 26.3.1", "known_error": "In our tests on 28 metals, its plasma frequencies missed the measured ones by 13% in the median and were mostly too high, most of all in the magnets Fe and FeSn, at 1.7 and 2.6 times the measured."}, "notes": ["BoltzTraP2 interpolated the bands from 1469 irreducible k-points. The sums over the Fermi surface are at 300 K, without spin–orbit coupling. The plasma frequency is Drude's, unscreened. All electrons are taken to have one mean free path λ, which isn't calculated. Correlations that make electrons heavier are left out."], "structure": {"cell": {"a": 5.218, "c": 13.629}, "sites": [["Y", "6c", 0, 0, 0.3805], ["Ru", "9d", 0.5, 0, 0.5], ["Pd", "3a", 0, 0, 0]], "relaxed_in": "r²SCAN", "starting_structure": "a guess, made by putting other elements into another crystal's structure, and relaxing or resizing it with learned potentials"}, "values": {"plasma_frequency_eV": 3.45, "rms_fermi_velocity_1e5_m_per_s": 4.2, "resistivity_times_mean_free_path_1e-16_ohm_m2": 19.9, "lowest_plasma_frequency_eV": 1.26, "highest_plasma_frequency_eV": 4.13, "resistivity_times_mean_free_path_along_best_axis_1e-16_ohm_m2": 14.1, "resistivity_times_mean_free_path_along_worst_axis_1e-16_ohm_m2": 110}, "ground_state": {"method": "r²SCAN", "program": "dft", "energy_above_hull_meV_per_atom": 41, "magnetic_order": "none"}, "notes_on_the_results": {"notes": ["The plasma frequency is 4.13 eV in the ab plane and 1.26 along c, with a root mean square of 3.45. On their own k-mesh, these sums have 0.46 states per eV and atom at the Fermi level.", "The resistivity times λ is 14.1 × 10⁻¹⁶ Ω m² in the ab plane and 110 along c, with a harmonic mean of 19.9."]}, "run_times": {"this_property": ["r²SCAN single point with band energies, 2 runs (6 atoms, 432 k-points): 9 s (bands at 85 k-points) and 16 s (bands at 198 k-points) on 4 vCPUs (AMD EPYC).", "r²SCAN single point with band energies, 5 runs (6 atoms, 432 k-points): from 8 s (bands at 515 k-points) to 15 s (bands at 1,469 k-points) on 16 vCPUs (AMD EPYC), summing to 50 s.", "BoltzTraP2, band interpolation and Boltzmann transport, 4 runs (6 atoms, 10 bands): from 7 s (85 irreducible k-points) to 21 s (1,469 irreducible k-points) on 4 vCPUs (AMD EPYC), summing to 45 s.", "Together these used 18 vCPU-minutes."]}}